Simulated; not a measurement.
{"series": "Wet etching by OH⁻, with 4 further water molecules: Ge(SiH₃)–SiH₃, with H or OH on the centre", "what_changes": "the number of OH groups on the centre", "about": "These values are gathered from the members' own records, and the series may have further members that aren't given here. A pair of members is compared in the methods that have both. The methods disagree on it if two put it in opposite orders, each by more than any stated margin, and it's otherwise too close to tell if one is within that margin. Signs are counted likewise. A percentage is null where the mean size is within the margin. Agreement between methods doesn't show that they're right.", "quantities": [{"quantity": "the free-energy barrier at 25 °C, in kJ/mol, as the largest rise from the separate reactants, their complex or an intermediate", "methods_and_checks": ["Each cluster is a free molecule, whose name gives the bond that breaks after a dash, or as atoms 1 and 2 of its SMILES, and one step's rate isn't a film's etch rate. The functionals' values are def2-TZVPD single points by PySCF 2.15.1, in SMD water unless another continuum is named, on B3LYP-D4's structures, which a learned potential proposed, and with B3LYP-D4's vibrations. Any CCSD(T) is Psi4 1.11's DLPNO, with MP2's correction to the basis limit and ωB97M-V's solvation. The separate reactants are the cluster alone, and the etchant with its waters, each at 1 mol/L but for water, which is pure. Every method's barrier is along the path whose top is the lowest found by ωB97M-V, though it may start from a minimum beside that path, and every method's highest free energy is on that same path, which needn't be the lowest by the other methods. These calculations missed their check against measurements. ωB97M-V's barriers are 13 kJ/mol (17%) off on average for molecules in water, and order 49 of 53 clearly different pairs rightly, but its differences are about as far off as the measured ones are large. Against films' etch rates it's 27 kJ/mol (30%) off for Si, Ge and their compounds, and 44 (54%) too low for metals' oxides. It orders only 24 of 35 clear pairs of films rightly, and wrongly makes nitride faster than silica in dilute HF, and Ge slower than Si in H₂O₂.", "Water's own path also runs in such a bath, so a barrier above water's doesn't mean that this etchant slows the step."], "members": [{"member": "GeH₂(SiH₃)–SiH₃", "note": "Direct.", "ωB97M-V": 126.3, "PBE0-D3(BJ)": 126.4, "r²SCAN-D4": 131.6, "LC-ωPBE-D3(BJ)": 137.7, "ωB97M-V in C-PCM": 121.4}, {"member": "Ge(SiH₃)(OH)₂–SiH₃", "note": "Associative.", "ωB97M-V": 76.9, "PBE0-D3(BJ)": 76.9, "r²SCAN-D4": 78.8, "LC-ωPBE-D3(BJ)": 95.4, "ωB97M-V in C-PCM": 64.4}], "agreement": {"margin": 4.0, "all methods": {"on_each_member's_sign": {"agree": 2, "disagree": 0}, "on_each_pair's_order": {"agree": 1, "disagree": 0}}, "PBE0-D3(BJ) against ωB97M-V": {"on_each_member's_sign": {"agree": 2, "disagree": 0}, "on_each_pair's_order": {"agree": 1, "disagree": 0}, "mean_difference": 0.05, "mean_absolute_difference_as_percent_of_the_mean_size": 0.0, "mean_absolute_difference_in_changes_between_members_as_percent_of_their_mean_size": 0.2}, "r²SCAN-D4 against ωB97M-V": {"on_each_member's_sign": {"agree": 2, "disagree": 0}, "on_each_pair's_order": {"agree": 1, "disagree": 0}, "mean_difference": 3.6, "mean_absolute_difference_as_percent_of_the_mean_size": 3.5, "mean_absolute_difference_in_changes_between_members_as_percent_of_their_mean_size": 6.9}, "LC-ωPBE-D3(BJ) against ωB97M-V": {"on_each_member's_sign": {"agree": 2, "disagree": 0}, "on_each_pair's_order": {"agree": 1, "disagree": 0}, "mean_difference": 14.9, "mean_absolute_difference_as_percent_of_the_mean_size": 14.7, "mean_absolute_difference_in_changes_between_members_as_percent_of_their_mean_size": 14.4}, "ωB97M-V in C-PCM against ωB97M-V": {"on_each_member's_sign": {"agree": 2, "disagree": 0}, "on_each_pair's_order": {"agree": 1, "disagree": 0}, "mean_difference": -8.7, "mean_absolute_difference_as_percent_of_the_mean_size": 8.6, "mean_absolute_difference_in_changes_between_members_as_percent_of_their_mean_size": 15.4}}}, {"quantity": "the path's highest free energy above the separate reactants at 25 °C, in kJ/mol", "methods_and_checks": ["Each cluster is a free molecule, whose name gives the bond that breaks after a dash, or as atoms 1 and 2 of its SMILES, and one step's rate isn't a film's etch rate. The functionals' values are def2-TZVPD single points by PySCF 2.15.1, in SMD water unless another continuum is named, on B3LYP-D4's structures, which a learned potential proposed, and with B3LYP-D4's vibrations. Any CCSD(T) is Psi4 1.11's DLPNO, with MP2's correction to the basis limit and ωB97M-V's solvation. The separate reactants are the cluster alone, and the etchant with its waters, each at 1 mol/L but for water, which is pure. Every method's barrier is along the path whose top is the lowest found by ωB97M-V, though it may start from a minimum beside that path, and every method's highest free energy is on that same path, which needn't be the lowest by the other methods. These calculations missed their check against measurements. ωB97M-V's barriers are 13 kJ/mol (17%) off on average for molecules in water, and order 49 of 53 clearly different pairs rightly, but its differences are about as far off as the measured ones are large. Against films' etch rates it's 27 kJ/mol (30%) off for Si, Ge and their compounds, and 44 (54%) too low for metals' oxides. It orders only 24 of 35 clear pairs of films rightly, and wrongly makes nitride faster than silica in dilute HF, and Ge slower than Si in H₂O₂.", "Water's own path also runs in such a bath, so a barrier above water's doesn't mean that this etchant slows the step."], "members": [{"member": "GeH₂(SiH₃)–SiH₃", "ωB97M-V": 126.3, "PBE0-D3(BJ)": 126.4, "r²SCAN-D4": 131.6, "LC-ωPBE-D3(BJ)": 137.7, "ωB97M-V in C-PCM": 121.4}, {"member": "Ge(SiH₃)(OH)₂–SiH₃", "ωB97M-V": 76.9, "PBE0-D3(BJ)": 76.9, "r²SCAN-D4": 78.1, "LC-ωPBE-D3(BJ)": 95.4, "ωB97M-V in C-PCM": 64.4}], "agreement": {"margin": 4.0, "all methods": {"on_each_member's_sign": {"agree": 2, "disagree": 0}, "on_each_pair's_order": {"agree": 1, "disagree": 0}}, "PBE0-D3(BJ) against ωB97M-V": {"on_each_member's_sign": {"agree": 2, "disagree": 0}, "on_each_pair's_order": {"agree": 1, "disagree": 0}, "mean_difference": 0.05, "mean_absolute_difference_as_percent_of_the_mean_size": 0.0, "mean_absolute_difference_in_changes_between_members_as_percent_of_their_mean_size": 0.2}, "r²SCAN-D4 against ωB97M-V": {"on_each_member's_sign": {"agree": 2, "disagree": 0}, "on_each_pair's_order": {"agree": 1, "disagree": 0}, "mean_difference": 3.25, "mean_absolute_difference_as_percent_of_the_mean_size": 3.2, "mean_absolute_difference_in_changes_between_members_as_percent_of_their_mean_size": 8.3}, "LC-ωPBE-D3(BJ) against ωB97M-V": {"on_each_member's_sign": {"agree": 2, "disagree": 0}, "on_each_pair's_order": {"agree": 1, "disagree": 0}, "mean_difference": 14.9, "mean_absolute_difference_as_percent_of_the_mean_size": 14.7, "mean_absolute_difference_in_changes_between_members_as_percent_of_their_mean_size": 14.4}, "ωB97M-V in C-PCM against ωB97M-V": {"on_each_member's_sign": {"agree": 2, "disagree": 0}, "on_each_pair's_order": {"agree": 1, "disagree": 0}, "mean_difference": -8.7, "mean_absolute_difference_as_percent_of_the_mean_size": 8.6, "mean_absolute_difference_in_changes_between_members_as_percent_of_their_mean_size": 15.4}}}]}